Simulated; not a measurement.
{"title": "Ni dissolved in tetragonal Mo₂N", "series": ["Guests in tetragonal Mo₂N, between the sites", "Guests in tetragonal Mo₂N, on the Mo site", "Guests in tetragonal Mo₂N, on the N site", "Ni in conducting nitrides, between the sites", "Ni in conducting nitrides, on a metal's site", "Ni in conducting nitrides, on a non-metal's site"], "method": "Plane-wave PAW DFT in our DFT code, in a neutral periodic cell of the ideal crystal, of fixed size, at 0 K, with no zero-point energy or spin–orbit coupling. The learned potential PET-OMat-S 1.0 proposed starting structures, and gives none of the values. r²SCAN relaxed them with quicker settings: a 2×2×2 k-mesh, a smearing of 0.2 eV, coarser grids, larger cores for a host's late metals, and plane waves that fade out around 390 eV. r²SCAN's energies are single points at those structures, on a 6×6×6 mesh (interpolated from a coarser one) with that cutoff at 510 eV and a search for lower electronic and magnetic states, and are extrapolated from a smearing of 0.1 eV to none. PBEsol, RPBE and optB86b-vdW gave single points on the coarse mesh, with spin only where r²SCAN has moments and with those structures stretched to each one's own lattice, and take r²SCAN's correction for the mesh.", "definitions": "A solution energy is that of putting one guest atom in the crystal, and is positive where that costs energy. The guest comes from face-centred cubic Ni, whose atoms' moments, in μB, are 0.7 in r²SCAN, 0.6 in PBEsol, 0.7 in RPBE and 0.6 in optB86b-vdW. A removed host atom joins its own pure element (body-centred cubic Mo; N₂ gas), so energies for different sites aren't for one equilibrium. A relaxation volume is by how much the defect would swell the crystal at a fixed shape (which the bulk modulus also assumes), from the cell's pressure. The strain energy is roughly what that swelling would take off the solution energy, and hasn't been taken off.", "known_errors": "These solution energies haven't been checked against measurements. In tests, a final mesh 1.6 times as dense moved 9 solution energies by 0.03 eV on average (0.9% of their size, and 0.06 eV at most). Cells of twice the size moved 15 solution energies by 0.05 eV on average (1.4% of their size, and 0.19 eV at most). VASP in our DFT code's place moved 9 solution energies by 0.01 eV on average (0.3% of their size, and 0.03 eV at most).", "doubts": ["Some of these results are doubtful; see the notes after them."], "host": {"name": "tetragonal Mo₂N", "structure": "β-Mo₂N type, which is rock salt with ordered vacancies on half the nitrogen sites", "space_group": "I4_1/amd (141)", "r²SCAN lattice constants, Å": [4.254, 4.254, 7.929], "r²SCAN bulk modulus, GPa": 318, "supercell": "96 sites, at least 11.63 Å from their images", "formation energy, eV per atom": {"r²SCAN": -0.32, "PBEsol": -0.41, "RPBE": -0.14, "optB86b-vdW": -0.39}, "r²SCAN mean Bader charges, e": {"Mo": 0.79, "N": -1.57}}, "sites": {"on the Mo site": {"solution energy, eV": {"against pure Mo": {"r²SCAN": 0.29, "PBEsol": 0.43, "RPBE": 0.21, "optB86b-vdW": 0.36}}, "agreement": "r²SCAN, PBEsol, RPBE and optB86b-vdW put it from 0.21 to 0.43 eV, a spread of 76% of r²SCAN's value.", "in r²SCAN": {"guest's nearest atoms' distances, Å": {"N": [1.99, 1.99, 2.12]}, "guest's Bader charge, e": 0.28, "guest's Bader volume, Å³": 11.4, "guest's moment, μB": 0.0, "relaxation volume, Å³": -2.2, "those distances in the perfect crystal, Å": {"N": [2.09, 2.13, 2.13]}, "guest's distance from the site, Å": 0.18, "largest move of a host atom, Å": 0.18, "strain energy of the fixed cell, eV": 0.0, "atoms around the guest (x y z from it, Å)": "N 0.00 -1.97 0.24; N 0.00 1.97 0.24; N 0.00 0.00 2.12; Mo 0.00 -2.15 -1.83; Mo 0.00 2.15 -1.83; Mo 2.24 0.00 -1.72; Mo -2.24 0.00 -1.72; Mo 2.02 0.00 2.27; Mo -2.03 0.00 2.27; Mo 2.09 2.20 0.47; Mo 2.09 -2.20 0.47; Mo -2.09 -2.20 0.47; Mo -2.09 2.21 0.47; Mo 0.00 -2.17 2.30; Mo 0.00 2.17 2.30; N 2.12 -2.10 -1.61; N -2.12 2.10 -1.61; N 2.12 2.10 -1.62; N -2.12 -2.10 -1.61; Mo 0.00 0.00 -3.49"}}, "on the N site": {"solution energy, eV": {"against pure N": {"r²SCAN": 3.82, "PBEsol": 4.12, "RPBE": 3.16, "optB86b-vdW": 3.95}}, "agreement": "r²SCAN, PBEsol, RPBE and optB86b-vdW put it from 3.16 to 4.12 eV, a spread of 25% of r²SCAN's value.", "in r²SCAN": {"guest's nearest atoms' distances, Å": {"Mo": [2.2, 2.2, 2.32, 2.33, 2.47, 2.48], "N": [2.82, 2.82]}, "guest's Bader charge, e": -0.85, "guest's Bader volume, Å³": 11.9, "guest's moment, μB": 0.0, "relaxation volume, Å³": 10.2, "those distances in the perfect crystal, Å": {"Mo": [2.09, 2.09, 2.13, 2.13, 2.13, 2.13]}, "guest's distance from the site, Å": 0.43, "largest move of a host atom, Å": 0.42, "strain energy of the fixed cell, eV": 0.09, "atoms around the guest (x y z from it, Å)": "Mo 0.48 -2.15 0.09; Mo -2.15 0.48 -0.09; Mo 0.31 0.40 -2.27; Mo 0.40 0.32 2.27; Mo 2.46 0.29 0.07; Mo 0.29 2.46 -0.07; N -1.80 0.31 -2.14; N 0.31 -1.80 2.15; Mo -1.77 -1.76 -1.72; Mo -1.76 -1.76 1.72; N 2.42 0.31 -2.03; N 0.31 2.42 2.04"}}, "added, as an interstitial": {"solution energy, eV": {"r²SCAN": 2.29, "PBEsol": 2.26, "RPBE": 2.17, "optB86b-vdW": 2.12}, "agreement": "r²SCAN, PBEsol, RPBE and optB86b-vdW put it from 2.12 to 2.29 eV, a spread of 7% of r²SCAN's value.", "in r²SCAN": {"form": "The guest lies off the sites, 1.88 Å from the nearest.", "guest's nearest atoms' distances, Å": {"Mo": [2.24, 2.24, 2.32, 2.32, 2.42, 2.42], "N": [2.85, 2.9, 2.9]}, "guest's Bader charge, e": -0.7, "guest's Bader volume, Å³": 11.7, "guest's moment, μB": 0.0, "relaxation volume, Å³": 12.8, "atoms around the guest (x y z from it, Å)": "Mo -0.28 -0.12 2.22; Mo -0.11 -0.30 -2.22; Mo -0.10 2.31 0.01; Mo 2.31 -0.10 0.00; Mo -2.41 -0.09 0.13; Mo -0.09 -2.42 -0.13; N 2.02 2.02 0.00; N 2.00 -0.10 -2.09; N -0.10 2.00 2.10; N -2.19 -0.09 -1.98; N -0.09 -2.20 1.98; N -2.18 2.03 -0.08; N 2.03 -2.18 0.09; N -2.19 -2.19 0.01", "strain energy of the fixed cell, eV": 0.14}}}, "notes_on_the_results": {"doubts": ["With the quicker settings the perfect supercell distorts by itself, and gains 0.18 eV. Its defects may distort it differently, so their energies are uncertain by about that much.", "In r²SCAN this ideal crystal would gain by forming vacancies at any chemical potentials, so a real one probably differs from it, and nothing is given for an equilibrium.", "In r²SCAN the guest and a vacancy on the Mo sites still repel by 0.42 eV when 4.98 Å apart. If that comes from the cell's size, that site's solution, binding and activation energies are off by up to as much."]}, "run_times": ["r²SCAN relaxation of the perfect supercell, in our DFT code (96 atoms): 57 s on 16 vCPUs (AMD EPYC).", "r²SCAN single points at the full cutoff, on the fine mesh with a search for lower electronic states, and on the coarse mesh, in our DFT code, 6 runs (96 to 97 atoms): 700 to 1,232 s each on 16 vCPUs (AMD EPYC).", "single points in PBEsol, RPBE, optB86b-vdW, in our DFT code, 4 runs (96 to 97 atoms): 130 to 552 s each on 8 vCPUs (AMD EPYC).", "relaxations of a reference crystal or molecule in each functional, in our DFT code, 8 runs (1 to 6 atoms): 6 to 93 s each on 8 vCPUs (AMD EPYC).", "a search for single sites' forms with the learned potential PET-OMat-S 1.0, which only proposes structures, 2 runs (96 atoms): 69 to 87 s each on 4 vCPUs (AMD EPYC).", "r²SCAN relaxations of one site, in our DFT code, 2 runs (96 atoms): 287 to 530 s each on 8 vCPUs (AMD EPYC).", "a search for forms and paths with the learned potential PET-OMat-S 1.0, which only proposes structures, 2 runs (97 atoms): 512 to 1,290 s each on 8 vCPUs (AMD EPYC).", "a stretch of the search for the lowest path, which is many r²SCAN relaxations and elastic bands, in our DFT code, 5 runs (97 atoms): 1,377 to 3,014 s each on 16 vCPUs (AMD EPYC).", "single points in HSE06, in our DFT code (97 atoms): 51 s on one H200."]}